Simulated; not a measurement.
{"formula": "Y12Ga9Ge11", "space_group": "Amm2", "property": "plasma frequency and Fermi velocity", "method": {"name": "r²SCAN", "program": "The DFT code and BoltzTraP2 26.3.1", "known_error": "In our tests on 28 metals, its plasma frequencies missed the measured ones by 13% in the median and were mostly too high, most of all in the magnets Fe and FeSn, at 1.7 and 2.6 times the measured."}, "notes": ["BoltzTraP2 interpolated the bands from 1092 irreducible k-points. The sums over the Fermi surface are at 300 K, without spin–orbit coupling. The plasma frequency is Drude's, unscreened. All electrons are taken to have one mean free path λ, which isn't calculated. Correlations that make electrons heavier are left out."], "values": {"plasma_frequency_eV": 3.1, "rms_fermi_velocity_1e5_m_per_s": 5.18, "resistivity_times_mean_free_path_1e-16_ohm_m2": 27.6, "lowest_plasma_frequency_eV": 3.03, "highest_plasma_frequency_eV": 3.17, "resistivity_times_mean_free_path_along_best_axis_1e-16_ohm_m2": 26.2, "resistivity_times_mean_free_path_along_worst_axis_1e-16_ohm_m2": 29.0}, "structure": {"cell": {"a": 18.877, "b": 9.408, "c": 7.51}, "sites": [["Y", "2a", 0, 0, -0.0064], ["Y", "2b", 0.5, 0, 0], ["Y", "4c", 0.2491, 0, 0.6789], ["Y", "8f", 0.1247, 0.1992, 0.3363], ["Y", "8f", 0.3747, 0.1982, 0.3396], ["Ga", "2a", 0, 0, 0.3833], ["Ga", "4c", 0.0966, 0, 0.6524], ["Ga", "4c", 0.1507, 0, 0.0145], ["Ga", "4c", 0.3487, 0, 0.0159], ["Ga", "4c", 0.4005, 0, 0.6637], ["Ge", "2b", 0.5, 0, 0.3893], ["Ge", "4c", 0.2497, 0, 0.2892], ["Ge", "4d", 0, 0.2, 0.629], ["Ge", "4e", 0.5, 0.1979, 0.6345], ["Ge", "8f", 0.2495, 0.1985, 0.0442]], "relaxed_in": "r²SCAN", "starting_structure": "a guess, made by putting other elements into another crystal's structure, and relaxing or resizing it with learned potentials"}, "ground_state": {"method": "r²SCAN", "program": "dft", "energy_above_hull_meV_per_atom": 2, "magnetic_order": "none"}, "notes_on_the_results": {"notes": ["The plasma frequency is 3.17 eV along c, 3.10 along a and 3.03 along b, with a root mean square of 3.10. On their own k-mesh, these sums have 0.29 states per eV and atom at the Fermi level.", "The resistivity times λ is 26.2 × 10⁻¹⁶ Ω m² along c, 27.8 along b and 29.0 along a, with a harmonic mean of 27.6."]}, "run_times": {"this_property": ["r²SCAN single point with band energies, 10 runs (32 atoms, 96 k-points): from 54 s (bands at 75 k-points) to 14 min (bands at 422 k-points) on 16 vCPUs, summing to 55 min.", "BoltzTraP2, band interpolation and Boltzmann transport, 5 runs (32 atoms): from 4 s (9 bands, 32 irreducible k-points) to 13 s (9 bands, 1,092 irreducible k-points) on 4 vCPUs (AMD EPYC), summing to 33 s.", "Together these used 15 vCPU-hours."]}}